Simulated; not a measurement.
{"formula": "Fr2LiCmBr6", "space_group": "Fm-3m", "property": "orbital make-up of the electronic states", "method": {"name": "r²SCAN+rVV10, with Löwdin's projections of the states", "program": "our DFT code", "known_error": "In our tests on 61 crystals, our DFT code and VASP agreed within 0.05 eV on a centre and 1 point on a share nine times in ten, but another choice of orbitals often changes a share by 10 to 60% of itself, and typically moves a centre by 0.1 eV, or by 0.3 for an early metal's d and 0.7 for a metal's p."}, "notes": ["Our DFT code projects the states on free atoms' orbitals, made orthogonal by Löwdin's method, and our own script averages over energy, so counts and shares are approximate.", "A shell's centre is the mean energy of the middle 80% of its filled states, over all its element's atoms, and its marks are the means around their 10% and 90% points. Its count includes its share of the bonds, so a formally empty shell has one too.", "Energies are from the valence-band top, and states are counted down to −12 eV, or −17 for Cm 6d and Br 4p. A shell may have gaps between its marks, so its centre is a mean and needn't be a level. Weight in a distant band can pull a mark far out, and the centre too.", "In reality the 5f states of Cm are much changed by spin–orbit coupling and by correlation, which are left out, so their figures are only a rough guide.", "The shares of the highest filled and the lowest empty state are means over any states that are degenerate with them. Those within 0.3 eV can differ, since a flatter band nearby can outweigh that state.", "The rest of the states lies in shells that aren't named, such as most elements' outer s, or in no orbital, as between the atoms. Most metals' empty p shells aren't projected on, so their neighbours' counts and shares take in part of that weight.", "The d shell of Cm is wide enough to take in part of the neighbours' states, so its weight in the filled states can be too high.", "These states are calculated without spin–orbit coupling, which would split Br 4p.", "The remaining notes are on the crystal's structure and ground state.", "Nearly all the compounds of Cm and Fr from which the hull is built are copies of like elements' compounds, so a missing competing phase is likelier than usual.", "The gap of a halide in r²SCAN+rVV10 is typically 25 to 35% too narrow, by our tests.", "With spin–orbit coupling a gap in r²SCAN+rVV10 is usually too narrow, so it needn't be nearer the real one than the gap without.", "r²SCAN+rVV10 can choose the wrong magnetic order, or give one to a crystal that really has none."], "caution": "The crystal's structure or ground state is in some doubt; see the notes after the results.", "values": {"filled_shells": {"Cm 6d": {"electrons_per_atom": 1.8, "centre_eV": null, "lower_mark_eV": null, "upper_mark_eV": -1.2}, "Cm 5f": {"electrons_per_atom": 7.1, "centre_eV": -1.7, "lower_mark_eV": -2.2, "upper_mark_eV": -0.7}, "Br 4p": {"electrons_per_atom": 5.5, "centre_eV": -1.26, "lower_mark_eV": -2.5, "upper_mark_eV": -0.4}}, "shares_within_0.3_eV_of_the_valence_band_top_percent": {"Br 4p": 89, "Cm 5f": 10, "the rest": 1}, "shares_within_0.3_eV_of_the_conduction_band_bottom_percent": {"Cm 5f": 96, "Br 4p": 2, "the rest": 2}, "shares_of_the_highest_filled_state_percent": {"Br 4p": 83, "Cm 5f": 15, "the rest": 2}, "shares_of_the_lowest_empty_state_percent": {"Cm 5f": 98, "the rest": 2}, "other_spins_edge_below_the_valence_band_top_eV": 0.14, "other_spins_edge_above_the_conduction_band_bottom_eV": 0.96, "top_and_bottom_have_opposite_spins": true}, "structure": {"cell": {"a": 11.114}, "sites": [["Fr", "8c", 0.25, 0.25, 0.25], ["Li", "4a", 0, 0, 0], ["Cm", "4b", 0.5, 0.5, 0.5], ["Br", "24e", 0.2449, 0, 0]], "relaxed_in": "r²SCAN+rVV10", "starting_structure": "a guess, made by putting other elements into another crystal's structure, with its cell estimated from like compounds, by learned potentials and a fit to DFT's volumes"}, "ground_state": {"method": "r²SCAN+rVV10", "program": "our DFT code", "energy_above_hull_meV_per_atom": 0, "magnetic_order": "ferromagnetic", "kind_of_order_is_decided_in_this_method": false}, "notes_on_the_results": {"notes": ["Part of Cm 6d lies far down, among the s bands, which pull its lower mark down to −13.5 eV, and can pull its centre too, which comes out at −3.50 eV, so neither is given as a value.", "The remaining notes are on the crystal's structure and ground state.", "The magnetic order is undecided, since the lowest states are too close to rank with confidence. The spins lie 7.9 Å or more apart and hardly couple, so they would be paramagnetic at all but the lowest temperatures.", "The gap depends on the order: in r²SCAN+rVV10 and on the same k-points, another state, with opposed spins and no net moment, has a gap that is 0.06 eV wider."]}, "run_times": {"this_property": ["Our DFT code, r²SCAN+rVV10 single point with density of states (10 atoms, 4×4×4 k-mesh, 9×9×9 k-mesh for the density of states, spin-polarised): 32 s on 16 vCPUs (Intel Xeon)."]}}